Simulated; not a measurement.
{"series": "Wet etching by OH⁻, with 4 further water molecules: Si(GeH₃)–GeH₃, with H or OH on the centre", "what_changes": "the number of OH groups on the centre", "about": "These values are gathered from the members' own records, and the series may have further members that aren't given here. A pair of members is compared in the methods that have both. The methods disagree on it if two put it in opposite orders, each by more than any stated margin, and it's otherwise too close to tell if one is within that margin. Signs are counted likewise. A percentage is null where the mean size is within the margin. Agreement between methods doesn't show that they're right.", "quantities": [{"quantity": "the free-energy barrier at 25 °C, in kJ/mol, as the largest rise from the separate reactants, their complex or an intermediate", "methods_and_checks": ["Each cluster is a free molecule, whose name gives the bond that breaks after a dash, or as atoms 1 and 2 of its SMILES, and one step's rate isn't a film's etch rate. The functionals' values are def2-TZVPD single points by PySCF 2.15.1, in SMD water unless another continuum is named, on B3LYP-D4's structures, which a learned potential proposed, and with B3LYP-D4's vibrations. Any CCSD(T) is Psi4 1.11's DLPNO, with MP2's correction to the basis limit and ωB97M-V's solvation. The separate reactants are the cluster alone, and the etchant with its waters, each at 1 mol/L but for water, which is pure. Every method's barrier is along the path whose top is the lowest found by ωB97M-V, though it may start from a minimum beside that path, and every method's highest free energy is on that same path, which needn't be the lowest by the other methods. These calculations missed their check against measurements. ωB97M-V's barriers are 13 kJ/mol (17%) off on average for molecules in water, and order 49 of 53 clearly different pairs rightly, but its differences are about as far off as the measured ones are large. Against films' etch rates it's 27 kJ/mol (30%) off for Si, Ge and their compounds, and 44 (54%) too low for metals' oxides. It orders only 24 of 35 clear pairs of films rightly, and wrongly makes nitride faster than silica in dilute HF, and Ge slower than Si in H₂O₂.", "Water's own path also runs in such a bath, so a barrier above water's doesn't mean that this etchant slows the step."], "members": [{"member": "SiH₂(GeH₃)–GeH₃", "note": "Associative.", "ωB97M-V": 57.3, "PBE0-D3(BJ)": 57.7, "r²SCAN-D4": 57.9, "LC-ωPBE-D3(BJ)": 62.9, "ωB97M-V in C-PCM": 47.5}, {"member": "Si(GeH₃)(OH)₂–GeH₃", "note": "Associative.", "ωB97M-V": 56.5, "PBE0-D3(BJ)": 62.1, "r²SCAN-D4": 57.3, "LC-ωPBE-D3(BJ)": 61.2, "ωB97M-V in C-PCM": 50.1}], "agreement": {"margin": 4.0, "all methods": {"on_each_member's_sign": {"agree": 2, "disagree": 0}, "on_each_pair's_order": {"agree": 0, "disagree": 0, "too_close_to_tell": 1}}, "PBE0-D3(BJ) against ωB97M-V": {"on_each_member's_sign": {"agree": 2, "disagree": 0}, "on_each_pair's_order": {"agree": 0, "disagree": 0, "too_close_to_tell": 1}, "mean_difference": 3.0, "mean_absolute_difference_as_percent_of_the_mean_size": 5.3, "mean_absolute_difference_in_changes_between_members_as_percent_of_their_mean_size": null}, "r²SCAN-D4 against ωB97M-V": {"on_each_member's_sign": {"agree": 2, "disagree": 0}, "on_each_pair's_order": {"agree": 0, "disagree": 0, "too_close_to_tell": 1}, "mean_difference": 0.7, "mean_absolute_difference_as_percent_of_the_mean_size": 1.2, "mean_absolute_difference_in_changes_between_members_as_percent_of_their_mean_size": null}, "LC-ωPBE-D3(BJ) against ωB97M-V": {"on_each_member's_sign": {"agree": 2, "disagree": 0}, "on_each_pair's_order": {"agree": 0, "disagree": 0, "too_close_to_tell": 1}, "mean_difference": 5.15, "mean_absolute_difference_as_percent_of_the_mean_size": 9.1, "mean_absolute_difference_in_changes_between_members_as_percent_of_their_mean_size": null}, "ωB97M-V in C-PCM against ωB97M-V": {"on_each_member's_sign": {"agree": 2, "disagree": 0}, "on_each_pair's_order": {"agree": 0, "disagree": 0, "too_close_to_tell": 1}, "mean_difference": -8.1, "mean_absolute_difference_as_percent_of_the_mean_size": 14.2, "mean_absolute_difference_in_changes_between_members_as_percent_of_their_mean_size": null}}}, {"quantity": "the path's highest free energy above the separate reactants at 25 °C, in kJ/mol", "methods_and_checks": ["Each cluster is a free molecule, whose name gives the bond that breaks after a dash, or as atoms 1 and 2 of its SMILES, and one step's rate isn't a film's etch rate. The functionals' values are def2-TZVPD single points by PySCF 2.15.1, in SMD water unless another continuum is named, on B3LYP-D4's structures, which a learned potential proposed, and with B3LYP-D4's vibrations. Any CCSD(T) is Psi4 1.11's DLPNO, with MP2's correction to the basis limit and ωB97M-V's solvation. The separate reactants are the cluster alone, and the etchant with its waters, each at 1 mol/L but for water, which is pure. Every method's barrier is along the path whose top is the lowest found by ωB97M-V, though it may start from a minimum beside that path, and every method's highest free energy is on that same path, which needn't be the lowest by the other methods. These calculations missed their check against measurements. ωB97M-V's barriers are 13 kJ/mol (17%) off on average for molecules in water, and order 49 of 53 clearly different pairs rightly, but its differences are about as far off as the measured ones are large. Against films' etch rates it's 27 kJ/mol (30%) off for Si, Ge and their compounds, and 44 (54%) too low for metals' oxides. It orders only 24 of 35 clear pairs of films rightly, and wrongly makes nitride faster than silica in dilute HF, and Ge slower than Si in H₂O₂.", "Water's own path also runs in such a bath, so a barrier above water's doesn't mean that this etchant slows the step."], "members": [{"member": "SiH₂(GeH₃)–GeH₃", "ωB97M-V": 57.3, "PBE0-D3(BJ)": 57.7, "r²SCAN-D4": 57.9, "LC-ωPBE-D3(BJ)": 62.9, "ωB97M-V in C-PCM": 47.5}, {"member": "Si(GeH₃)(OH)₂–GeH₃", "ωB97M-V": 42.3, "PBE0-D3(BJ)": 41.9, "r²SCAN-D4": 35.5, "LC-ωPBE-D3(BJ)": 51.0, "ωB97M-V in C-PCM": 28.3}], "agreement": {"margin": 4.0, "all methods": {"on_each_member's_sign": {"agree": 2, "disagree": 0}, "on_each_pair's_order": {"agree": 1, "disagree": 0}}, "PBE0-D3(BJ) against ωB97M-V": {"on_each_member's_sign": {"agree": 2, "disagree": 0}, "on_each_pair's_order": {"agree": 1, "disagree": 0}, "mean_difference": 0.0, "mean_absolute_difference_as_percent_of_the_mean_size": 0.8, "mean_absolute_difference_in_changes_between_members_as_percent_of_their_mean_size": 5.3}, "r²SCAN-D4 against ωB97M-V": {"on_each_member's_sign": {"agree": 2, "disagree": 0}, "on_each_pair's_order": {"agree": 1, "disagree": 0}, "mean_difference": -3.1, "mean_absolute_difference_as_percent_of_the_mean_size": 7.4, "mean_absolute_difference_in_changes_between_members_as_percent_of_their_mean_size": 49.3}, "LC-ωPBE-D3(BJ) against ωB97M-V": {"on_each_member's_sign": {"agree": 2, "disagree": 0}, "on_each_pair's_order": {"agree": 1, "disagree": 0}, "mean_difference": 7.15, "mean_absolute_difference_as_percent_of_the_mean_size": 14.4, "mean_absolute_difference_in_changes_between_members_as_percent_of_their_mean_size": 20.7}, "ωB97M-V in C-PCM against ωB97M-V": {"on_each_member's_sign": {"agree": 2, "disagree": 0}, "on_each_pair's_order": {"agree": 1, "disagree": 0}, "mean_difference": -11.9, "mean_absolute_difference_as_percent_of_the_mean_size": 23.9, "mean_absolute_difference_in_changes_between_members_as_percent_of_their_mean_size": 28.0}}}]}